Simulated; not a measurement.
{"formula": "Ca5Pt2Ga", "space_group": "I4/mcm", "property": "orbital make-up of the electronic states", "method": {"name": "r²SCAN, with Löwdin's projections of the states", "program": "our DFT code", "known_error": "In our tests on 61 crystals, our DFT code and VASP agreed within 0.05 eV on a centre and 1 point on a share nine times in ten, but another choice of orbitals often changes a share by 10 to 60% of itself, and typically moves a centre by 0.1 eV, or by 0.3 for an early metal's d and 0.7 for a metal's p."}, "notes": ["Our DFT code projects the states on free atoms' orbitals, made orthogonal by Löwdin's method, and our own script averages over energy, so counts and shares are approximate.", "A shell's centre is the mean energy of the middle 80% of its filled states, over all its element's atoms, and its marks are the means around their 10% and 90% points. Its count includes its share of the bonds, so a formally empty shell has one too.", "Energies are from the Fermi level, and states are counted down to −12 eV, or −17 for Ga 4s and Ga 4p. A shell may have gaps between its marks, so its centre is a mean and needn't be a level. Weight in a distant band can pull a mark far out, and the centre too.", "Densities of states are of both spins, and are converged to about 5%, except beside narrow peaks and in dips. Those at the Fermi level are averaged over about 0.1 eV, so beside a steep edge they take in its tail.", "The rest of the states lies in shells that aren't named, such as most elements' outer s, or in no orbital, as between the atoms. Most metals' empty p shells aren't projected on, so their neighbours' counts and shares take in part of that weight.", "The empty d shell of Ca is projected on for the shares, and not for the counts.", "The d shell of Ca is wide enough to take in part of the neighbours' states, so its weight at the Fermi level can be too high.", "These states are calculated without spin–orbit coupling, which would split Pt 5d."], "values": {"filled_shells": {"Pt 5d": {"electrons_per_atom": 9.5, "centre_eV": -3.07, "lower_mark_eV": -3.8, "upper_mark_eV": -2.1}, "Ga 4s": {"electrons_per_atom": 1.7, "centre_eV": -5.67, "lower_mark_eV": -6.2, "upper_mark_eV": -3.3}, "Ga 4p": {"electrons_per_atom": 3.5, "centre_eV": -0.95, "lower_mark_eV": -2.4, "upper_mark_eV": -0.3}}, "states_at_the_fermi_level_per_eV_per_atom": 0.25, "mean_states_per_eV_per_atom_in_ranges_from_the_fermi_level": {"−1.5 to 0 eV": 0.47, "−0.3 to 0 eV": 0.43, "0 to 0.3 eV": 0.34, "0 to 1.5 eV": 0.72}, "shares_at_the_fermi_level_percent": {"Ca 3d": 42, "Ga 4p": 20, "Pt 5d": 4, "Ga 4s": 1, "the rest": 32}, "states_at_the_fermi_level_per_eV_per_atom_of_its_element": {"Ca 3d": 0.17, "Pt 5d": 0.042, "Ga 4s": 0.026, "Ga 4p": 0.4}}, "structure": {"cell": {"a": 7.743, "c": 14.208}, "sites": [["Ca", "4c", 0, 0, 0], ["Ca", "16l", 0.1718, 0.6718, 0.1377], ["Pt", "8h", 0.3745, 0.8745, 0], ["Ga", "4a", 0, 0, 0.25]], "relaxed_in": "r²SCAN", "starting_structure": "a guess, made by putting other elements into another crystal's structure, and relaxing or resizing it with learned potentials"}, "ground_state": {"method": "r²SCAN", "program": "our DFT code", "energy_above_hull_meV_per_atom": 1, "magnetic_order": "none"}, "notes_on_the_results": {"notes": ["Within 1.5 eV of the Fermi level the density of states, per eV and atom and averaged over about 0.1 eV, is highest (1.35) at +1.45 eV. Within 1.5 eV of the Fermi level it is lowest (0.25) at +0.05 eV."]}, "run_times": {"this_property": ["Our DFT code, r²SCAN single point with density of states, 2 runs (16 atoms, 6×6×6 k-mesh, 10×10×10 k-mesh for the density of states): 25 to 37 s each on 16 vCPUs (AMD EPYC).", "Of these, the runs added for the analysis of the shells (methods run: r²SCAN) used 9.9 vCPU-minutes.", "Of these, the runs added for the analysis of the Fermi level (methods run: r²SCAN) used 6.7 vCPU-minutes.", "A calculation may also rest on runs that weren't added for it."]}}